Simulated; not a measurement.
{"formula": "Ba2Ag5CmS6", "space_group": "C2/m", "property": "magnetic ground state among collinear orders", "method": {"name": "r²SCAN", "program": "dft", "known_error": "On compounds of Ce, Yb and the actinides in our tests, it told rightly whether a magnet has a net moment or is an antiferromagnet in 29 of 41, and gave moments to 30 of 43 that have no magnetic order."}, "notes": ["The moments are spins alone, and a site's is that within a sphere whose radius is about 0.4 of its atom's shortest bond.", "The values with spin–orbit coupling rest on a further run, with no atom moved and the spins started along c. All the others leave it out.", "Nearly all the compounds of Cm from which the hull is built are copies of like elements' compounds, so a missing competing phase is likelier than usual.", "The gap in r²SCAN is typically 20 to 30% too narrow, by our tests."], "caution": "Some of these results are doubtful; see the notes after them.", "structure": {"cell": {"a": 13.98, "b": 4.215, "c": 11.225, "beta": 94.94}, "sites": [["Ag", "2a", 0, 0, 0], ["Ag", "4i", 0.019, 0, 0.2529], ["Ag", "4i", 0.3559, 0, 0.0396], ["Ba", "4i", 0.2526, 0, 0.7056], ["Cm", "2d", 0, 0.5, 0.5], ["S", "4i", 0.1281, 0, 0.4511], ["S", "4i", 0.1584, 0, 0.1003], ["S", "4i", 0.4133, 0, 0.2636]], "relaxed_in": "r²SCAN", "starting_structure": "a guess, made by putting other elements into another crystal's structure, with its cell estimated from like compounds, by learned potentials and a fit to DFT's volumes"}, "values": {"magnetic_order": "antiferromagnetic", "kind_of_order_is_decided_in_this_method": true, "net_moment_μB_per_formula_unit": 0.0, "site_moments_μB": {"Cm": [6.69, -6.69]}, "with_spin_orbit": {"sizes_of_spin_moments_μB": {"Cm": 6.52}}, "without_it_on_the_same_k_points": {"sizes_of_spin_moments_μB": {"Cm": 6.69}}, "list_of_orders": [{"order": "the ground state's order (spins opposed in all of the Cm–Cm pairs at 4.22 Å, half at 7.30 Å and none at 11.23 Å)", "energy_meV_per_magnetic_atom": -3.9}, {"order": "spins opposed in all of the Cm–Cm pairs at 4.22 Å, half at 7.30 Å and all at 11.23 Å", "energy_meV_per_magnetic_atom": -3.8}, {"order": "spins opposed in none of the Cm–Cm pairs at 4.22 Å, all at 7.30 Å and all at 11.23 Å", "energy_meV_per_magnetic_atom": -0.2}, {"order": "spins opposed in none of the Cm–Cm pairs at 4.22 Å, none at 7.30 Å and all at 11.23 Å", "energy_meV_per_magnetic_atom": -0.1}, {"order": "parallel spins", "energy_meV_per_magnetic_atom": 0}]}, "ground_state": {"method": "r²SCAN", "program": "dft", "energy_above_hull_meV_per_atom": 0}, "notes_on_the_results": {"notes": ["By their coarse meshes of k-points, the list's energies can be several meV off.", "Spins are opposed in all of the Cm–Cm pairs at 4.22 Å. The spins form alternating (110) layers, 4.0 Å apart.", "This is the lowest state found from six collinear starts. The list's distances and energies, per Cm, are from rougher runs with fewer k-points, on the structure relaxed from parallel spins. With the full k-points, and relaxed only where that promised a gain, this state lies 3.7 meV per Cm below parallel spins. Relaxing this order promised next to no gain, so its structure is the one to which the parallel start relaxed. The list leaves out further states, from −0.1 up."]}}